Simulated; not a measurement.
{"reaction": "Si(OCH3)3(CH2CH2CH3) + Si(O)(OSiH3)3 → Si(OCH3)3(CH2CH2CH2) + Si(OH)(OSiH3)3", "site": "Si(O)(OSiH3)3 stands for a non-bridging oxygen, which is an Si–O radical. The surface is silica.", "what": "Abstraction. It breaks C–H, and makes O–H.", "about": "In area-selective deposition, unwanted growth often starts at a few sites or flaws of the surface that should stay bare. This is one first reaction at such a site, of a precursor, a fragment of one, an inhibitor, a co-reactant or a by-product. The second reactant is a small molecule that stands for one site of a surface, and its other groups only cap the bonds that would go on into the solid. It's free in the gas, so it lacks the solid's stiffness, crowding and neighbouring sites, and a cap that bends round and binds can set a value or a trend. Each molecule is taken as a monomer, though some dimerise, as many of Al's do. The entropies and rates are those of two free molecules, so they don't give a chance of sticking to a surface. The reaction was listed by rule, so the same pair may react faster in another way, and its molecules may never have been made. A complex may be held by a cap, and needn't be the lowest. Formulas show which atoms were joined at the start, and no multiple bonds.", "method": {"program": "PySCF 2.15.1, in Gaussian basis sets with density fitting. Elements beyond Kr have scalar-relativistic core potentials, and lighter ones no relativity.", "search": "The learned potential OrbMol-v2 searched each molecule's shapes, conformers and spins. It sought the path from random guesses with the bonds half made, and by drawing the free molecules together, and followed each saddle down on both sides. Isomers of one complex are taken to interconvert freely.", "structures": "The lowest few forms of each molecule and the lowest path's saddles were relaxed in ωB97X-D3(BJ), in def2-TZVP with def2-SVP on C and H. So were that path's intermediates, and the reactants' complex and the deepest one where the potential binds them by over 34 kJ/mol, in one whole spin. That functional also gave the harmonic vibrations (by finite differences), the dipoles, the Mayer bond orders and the Hirshfeld charges, whose free atoms are spherical, spin-restricted Hartree–Fock ones.", "energies": "Single points on those structures in def2-TZVPD, with no counterpoise correction. ωB97M-V is the main method, and each molecule has the spin that is lowest in it. Open shells are unrestricted, and so is a singlet saddle, pair's complex or molecule with a partly filled d shell, where ωB97X-D3(BJ) finds that lower. Those states were tested for stability only in that functional, from which the others start. The d⁰ molecules of Cr, Ru and Os were tested too, unless a doubt says otherwise, but are taken as open shells only where all four functionals prefer that by 8 kJ/mol or more, since exact exchange favours it. Other singlet molecules are restricted and untested. r²SCAN has no exact exchange, and usually puts barriers too low. Spin–orbit coupling is left out, but for the levels of free O, OH and halogen atoms, which are from separate first-order PBE0 runs in our DFT code.", "thermal_terms": "Ideal gases at 1 bar, of rigid rotors with unscaled harmonic vibrations, each in one conformer. The entropy of modes under about 100 cm⁻¹ is damped by Grimme's formula. All the methods share these terms.", "rates": "Transition-state theory from the free reactants over each saddle, with Eckart's tunnelling. That is in series with their meeting, as hard spheres 5 Å across, and with the products' parting, by detailed balance with such a meeting (or for a single product, with its falling apart at kT/h). They're forward rates, in the limit of high pressure, with any complex in a steady state. An error of 10 kJ/mol changes one eightfold at 300 °C. The shared entropies' error can be tenfold too, and isn't in the spread."}, "known_errors": ["Against measurements on small molecules, ωB97M-V missed three of our five marks. Its reaction enthalpies are off by 7 kJ/mol on average (8%) in 27 cases with no transition metal, which passed, and by 20 (24%) in 14 with one, which missed. Its 16 rates of abstraction are off threefold on average, which passed. Its 12 other rates are off twentyfold, and their changes between like cases by 106%, which missed. The worst are its only two of transition metals: Ti(NMe2)4 with NH3 is ten million times too slow, for no known reason, and Fe(CO)4 with H2, which changes spin, 20,000 times too fast. Its 20 activation energies are off by 7 kJ/mol (42%), which missed. In that order CCSD(T), which lacks that Ti case, is off by 6%, 16%, elevenfold, eightfold and 21%. Four more cases have no calculated rate. Nearly all the rates are of silanes and germanes, and none is of Mo, W, Ru, Rh or Ir, nor of an exchange between centres, a silylation, an addition to an oxo or a transfer of O.", "In 47 random cases with a rate, most of them small, a separate search from other random starts gave one over ten times higher in 1 (2%), by 300,000 times, and over ten times lower in 2.", "DFT refines only the potential's lowest saddle for a stage, unless that fails. ", "No site's model was checked against a measurement on a surface. So a small difference between two sites may be chance."], "molecules": {"Si(OCH3)3(CH2CH2CH3)": {"spin": "singlet", "reacting_bonds": ["C–H 1.10 Å, order 0.97"], "charges_e": ["C -0.12"], "dipole_D": 1.36, "symmetry_number": 1}, "Si(O)(OSiH3)3": {"spin": "doublet", "dipole_D": 1.33, "symmetry_number": 1}, "Si(OCH3)3(CH2CH2CH2)": {"spin": "doublet", "dipole_D": 1.13, "symmetry_number": 1}, "Si(OH)(OSiH3)3": {"spin": "singlet", "reacting_bonds": ["O–H 0.96 Å, order 0.93"], "charges_e": ["O -0.31"], "dipole_D": 0.85, "symmetry_number": 1}}, "reaction_enthalpy_at_298_K_kJ_mol": {"ωB97M-V": -85.8, "PW6B95-D3(BJ)": -80.8, "PBE0-D3(BJ)": -86.3, "r²SCAN-D4": -89.6, "range": "8.8 kJ/mol, 10% of their mean size", "signs": "agree"}, "of_which_zero_point_kJ_mol": -8.7, "reaction_entropy_at_298_K_J_mol_K": 1.7, "ωB97M-V_reaction_free_energy_at_1_bar_kJ_mol": {"100 °C": -86.7, "200 °C": -87.7, "300 °C": -89.0, "400 °C": -90.5}, "paths": [{"whole_spin": "doublet", "tries": 224, "path": "The lowest found. A lower one may exist.", "stages": [{"saddle_between": "the reactants' complex and the products' complex, by descents on the potential, whose saddle is like this one", "imaginary_mode_cm-1": "232i", "enthalpy_over_the_free_reactants_at_298_K_kJ_mol": {"ωB97M-V": -29.4, "PW6B95-D3(BJ)": -37.7, "PBE0-D3(BJ)": -38.9, "r²SCAN-D4": -46.5, "range": "17.1 kJ/mol, 45% of their mean size", "signs": "agree"}, "of_which_zero_point_kJ_mol": -1.6, "entropy_at_298_K_J_mol_K": -225.7, "parting": ["C–H 1.15 Å, order 0.80"], "forming": ["O–H 1.53 Å, order 0.17"], "charge_on_the_first_reactants_atoms_e": 0.15, "spin_on_them": 0.26, "structure_Å": "C 0.00 0.00 0.00; H -0.69 0.00 -0.92; H -0.05 -1.02 0.41; H 1.02 0.20 -0.37; C -0.49 1.06 0.97; H -1.47 0.76 1.38; H 0.21 1.10 1.82; C -0.60 2.46 0.35; H -1.38 2.46 -0.44; H -0.94 3.18 1.11; Si 0.96 3.13 -0.42; O 2.21 2.62 0.50; C 3.55 2.95 0.18; H 4.21 2.52 0.96; H 3.84 2.53 -0.80; H 3.70 4.04 0.15; O 1.22 2.60 -1.95; C 0.42 3.02 -3.04; H -0.57 2.55 -3.01; H 0.92 2.71 -3.97; H 0.30 4.12 -3.05; O 0.91 4.77 -0.53; C 0.78 5.60 0.61; H -0.24 5.57 1.02; H 1.49 5.32 1.41; H 1.00 6.64 0.31; O -1.35 -0.05 -2.30; Si -0.22 -0.86 -3.20; O 1.13 0.00 -3.43; Si 2.71 0.16 -3.03; H 3.46 -0.99 -3.60; H 3.23 1.41 -3.64; H 2.92 0.17 -1.57; O 0.18 -2.28 -2.53; Si -0.66 -3.56 -1.93; H -0.81 -3.42 -0.47; H -2.00 -3.64 -2.57; H 0.11 -4.79 -2.23; O -0.97 -1.09 -4.62; Si -1.56 -0.14 -5.83; H -1.07 -0.66 -7.13; H -3.04 -0.18 -5.80; H -1.09 1.26 -5.64"}], "lowest_complexes_found": [{"what": "the products' complex", "enthalpy_over_the_free_reactants_at_298_K_kJ_mol": {"ωB97M-V": -138.3, "PW6B95-D3(BJ)": -134.3, "PBE0-D3(BJ)": -137.0, "r²SCAN-D4": -140.9, "range": "6.6 kJ/mol, 5% of their mean size", "signs": "agree"}, "entropy_at_298_K_J_mol_K": -224.1, "parting": ["C–H 3.31 Å, order 0.00"], "forming": ["O–H 0.98 Å, order 0.91"], "charge_on_the_first_reactants_atoms_e": 0.33, "spin_on_them": 0.99}]}], "rates": {"°C": [100, 200, 300, 400], "log10_rate_constant_cm3_per_molecule_and_s": {"ωB97M-V": [-14.2, -14.9, -15.3, -15.6], "PW6B95-D3(BJ)": [-13.0, -14.0, -14.6, -15.0], "PBE0-D3(BJ)": [-12.8, -13.8, -14.5, -14.9], "r²SCAN-D4": [-11.8, -13.0, -13.8, -14.3], "range": [2.4, 1.9, 1.5, 1.3]}, "ωB97M-V_log10_chance_per_collision": [-4.5, -5.3, -5.8, -6.1], "ωB97M-V_limited_at_300_°C_by": "a saddle", "ωB97M-V_tunnelling_factor_at_the_highest_saddle": [1.0, 1.0, 1.0, 1.0]}, "doubts": ["Some of these results are doubtful; see the notes after them."], "notes_on_the_results": {"doubts": ["Its highest saddle lies below the free reactants in electronic energy, where transition-state theory overstates the rate. No barrier was sought on the way into the complex before it."]}, "run_times": ["search over shapes, conformers and spins, with the learned potential OrbMol-v2, 2 runs (25 to 26 atoms): 118 to 123 s each on 16 vCPUs (AMD EPYC).", "ωB97X-D3(BJ) relaxations and vibrations, and single points in four functionals, in PySCF, 2 runs (25 to 26 atoms): 1,726 to 3,683 s each on 8 vCPUs (AMD EPYC, Intel Xeon).", "search over shapes, conformers and spins, with the learned potential OrbMol-v2, 2 runs (17 to 18 atoms): 46 to 70 s each on 4 vCPUs (AMD EPYC, Intel Xeon).", "ωB97X-D3(BJ) relaxations and vibrations, and single points in four functionals, in PySCF, 2 runs (17 to 18 atoms): 841 to 2,027 s each on 16 vCPUs (AMD EPYC, Intel Xeon).", "search for a reaction's path, with the learned potential OrbMol-v2 (43 atoms): 921 s on 16 vCPUs (Intel Xeon).", "ωB97X-D3(BJ) saddle search and vibrations, and single points in four functionals, in PySCF (43 atoms): 29,228 s on 32 vCPUs (Intel Xeon).", "ωB97X-D3(BJ) relaxation of a complex, its vibrations, and single points in four functionals, in PySCF, 2 runs (43 atoms): 18,428 to 23,828 s each on 32 vCPUs (AMD EPYC, Intel Xeon).", "search for a reaction's path, with the learned potential OrbMol-v2 (43 atoms): 1,822 s on 32 vCPUs (AMD EPYC)."]}